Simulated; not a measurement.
{"material": "P2₁3 ZrOS(110) on C2/c ZrMo₂O₈(001)", "family": "junctions of semiconductors and insulators", "design": {"substrate": "ZrMo2O8", "film": "ZrOS", "fit": 1}, "method": "One abrupt interface between two stoichiometric slabs in vacuum, at 0 K, with the film strained to the substrate. Indices are on the axes of each space group's standard setting. Each crystal was relaxed beforehand in r²SCAN+rVV10 in VASP. The learned potential PET-MAD ranked its faces and endings, and with D3 chose the arrangement, and but for magnetic metals and some other magnets set the film's thinning and inner displacements and each slab's far face, which DFT holds as they are. r²SCAN+rVV10 in our DFT code (PAW, 480 eV, dipole correction) relaxed up to 6 Å on each side of the interface, and the same atoms of each slab alone, for up to three pairs of endings. The values are those of the pair with the highest work of separation less the cost of its two cuts, which is the potential's less what the bare slabs gain in DFT. Band edges are those of the unstrained bulk crystals in HSE06, plus any spin–orbit shift from r²SCAN in VASP, lined up by the atoms' potentials in each slab's middle, and followed to the interface along any field there.", "check_against_measurements": {"summary": "The valence offsets were compared with published measurements on 103 pairs, whatever face was measured, and the conduction offsets on 40, many of them derived from measured gaps. They were 0.91 and 0.93 eV off (root mean square). Half of the valence offsets were within 0.38 eV, but 19 missed by over 1 eV, and the worst by 3.9 eV. Sorted afterwards, those with a face that is said to be made neutral by a partly filled plane, or with a warning of a field, did no better than predicting no change, and those with a gap of over 6 eV were about 1.2 eV off. The work and the dipole are unchecked. About a fifth of the library was added after this comparison: most of its magnets, ordered alloys and semimetals, every crystal of over 24 atoms, and those with Pr, Nd or a noble gas.", "properties": {"valence offset": {"bar": "missed, with a mean error in a change of 0.92 eV, against a bar of 0.35 and 1.76 for predicting no change", "least_change_taken_as_resolved": "0.95 eV"}, "conduction offset": {"bar": "missed, with a mean error in a change of 0.70 eV, against a bar of 0.35 and 1.42 for predicting no change", "least_change_taken_as_resolved": "0.95 eV"}}}, "warnings": ["Nothing tests how far the two crystals would react in time, or whether this interface could be grown. Other faces, endings or oxygen contents can give very different values."], "caution": "Some of these results are doubtful; see the notes after them.", "substrate": {"formula": "ZrMo2O8", "space_group": "C2/c", "lattice_lengths_A": [11.479, 7.852, 7.46], "face": "(001)", "cells_in_the_ending": 1, "outer_planes_before_relaxing": "O₂, O₂ at 0.8 Å, ZrMo₂ at 1.2 Å, O₂ at 1.6 Å", "on_the_relaxed_bare_face": "each element's outermost atom lies at a depth of 0.0 Å for O, 1.2 Å for Zr and 1.3 Å for Mo", "hse06_gap_eV": 4.33, "r2scan_rvv10_gap_without_spin_orbit_coupling_eV": 3.3, "spin_orbit_coupling_included": true, "bare_ionisation_energy_eV": 9.1, "bare_electron_affinity_eV": 4.77}, "film": {"formula": "ZrOS", "space_group": "P2_13", "lattice_lengths_A": [5.708, 5.708, 5.708], "face": "(110)", "cells_in_the_ending": 1, "outer_planes_before_relaxing": "S, ZrOS at 0.7 Å, ZrO at 1.3 Å, ZrO at 2.0 Å", "on_the_relaxed_bare_face": "each element's outermost atom lies at a depth of 0.0 Å for S, 0.7 Å for O and 1.0 Å for Zr", "note": "The lattice lengths are the unstrained crystal's, and the bare levels the strained film's.", "hse06_gap_eV": 3.48, "r2scan_rvv10_gap_without_spin_orbit_coupling_eV": 2.82, "spin_orbit_coupling_included": true, "bare_ionisation_energy_eV": 7.04, "bare_electron_affinity_eV": 3.56}, "fit": "2 cells of ZrOS(110) on 2 of ZrMo₂O₈(001), with [1-10] along [010], in 90.1 Å² and 252 atoms; the film is strained by +0.5% and −2.7% in the plane and +1.2% along its normal", "values": {"valence_offset_eV": 2.55, "conduction_offset_eV": 1.7, "work_of_separation_J_per_m2": 0.82, "shortest_distance_across_A": 2.12, "interface_dipole_eV": 0.49, "alignment": "staggered (type II), with the lower conduction edge in ZrMo₂O₈ and the higher valence edge in ZrOS"}, "standard_errors": {}, "definitions": {"valence_offset_eV": "The film's valence edge less the substrate's.", "conduction_offset_eV": "The film's conduction edge less the substrate's.", "work_of_separation_J_per_m2": "The energy to part the interface into two relaxed slabs, with the film still strained.", "shortest_distance_across_A": "The shortest distance between an atom of the substrate and one of the film.", "interface_dipole_eV": "How far joining raises the film's levels against the substrate's, from where a common vacuum level puts them."}, "search": ["the learned potential PET-MAD, with D3's dispersion, relaxed 32 placings, and has a work of separation of 0.85 J/m² for this one", "ZrMo₂O₈ ends, before relaxing and in one cell of its face, in O₂, O₂ at 0.8 Å, ZrMo₂ at 1.2 Å, O₂ at 1.6 Å", "ZrOS ends, before relaxing and in one cell of its face, in S, ZrOS at 0.7 Å, ZrO at 1.3 Å, ZrO at 2.0 Å", "ZrOS is chiral, and the search may have laid it in either hand"], "other_endings": [], "bonding": "shortest distance across 2.12 Å (Zr–O, the film's atom first); contacts within 1.17 times their covalent radii and 0.7 Å of both atoms' shortest: Zr–O 3.3 per nm² at 2.12–2.34 Å, S–Zr 2.2 per nm² at 2.56–2.67 Å", "structure": {"cell_A": [[-4.434, 6.481, 0.0], [-9.474, -6.481, 0.0], [0.0, 0.0, 53.76]], "symbols": "O O O O Mo Zr Mo O O O O O O O O Mo Zr Mo O O O O O O O O Mo Zr Mo O O O O O O O O Mo Zr Mo O O O O O O O O Mo Zr Mo O O O O O O O O Mo Zr Mo O O O O O O O O Mo Zr Mo O O O O O O O O Mo Zr Mo O O O O O O O O Mo Zr Mo O O O O O O O O Mo Zr Mo O O O O O O O O Mo Zr Mo O O O O O O O O Mo Zr Mo O O O O S Zr O S Zr O O Zr Zr O S S S Zr O S Zr O O Zr Zr O S S S Zr O S Zr O O Zr Zr O S S S Zr O S Zr O O Zr Zr O S S S Zr O S Zr O O Zr Zr O S S S Zr O S Zr O O Zr Zr O S S S Zr O S Zr O O Zr Zr O S S S Zr O S Zr O O Zr Zr O S S S Zr O S Zr O O Zr Zr O S S S Zr O S Zr O O Zr Zr O S S", "substrate_atoms": 132, "positions_from_the_learned_potential_A": [[-2.48, 0.0, 7.32], [-9.35, -5.0, 7.49], [-10.57, -2.64, 8.27], [-5.38, 4.08, 8.11], [-3.75, -0.07, 8.57], [-7.48, -0.34, 8.56], [-9.19, -3.58, 8.59], [-12.39, -0.73, 8.29], [-4.15, 1.54, 8.95], [-9.34, -0.54, 9.76], [-9.82, -5.16, 9.81], [-9.03, -3.11, 10.54], [-4.53, 5.29, 10.58], [-2.98, 3.04, 11.18], [-11.22, -1.02, 11.37], [-9.79, -4.66, 11.7], [-9.12, -1.35, 11.73], [-3.26, 4.6, 11.74], [-1.68, 0.74, 12.0], [-5.96, 0.94, 12.3], [-9.96, -3.15, 12.79], [-4.95, 4.55, 12.9], [-12.24, -2.04, 13.67], [-9.75, -0.82, 13.79], [-4.27, 1.52, 14.34], [-1.58, 1.75, 14.61], [-4.47, 4.36, 14.81], [-10.59, -2.68, 14.86], [-2.94, 0.65, 14.91], [-8.51, -2.99, 15.12], [-7.32, -0.57, 15.39], [-3.15, 3.69, 15.94], [-10.58, -0.91, 16.05], [-2.94, 1.17, 16.83], [-10.37, -3.43, 16.94], [-6.2, 0.83, 17.49], [-5.01, 3.25, 17.76], [-10.58, -0.39, 17.97], [-2.93, 2.94, 18.02], [-9.05, -4.1, 18.07], [-11.95, -1.49, 18.27], [-9.26, -1.26, 18.54], [-3.77, 1.09, 19.09], [-10.76, -4.18, 19.21], [-6.05, 2.19, 19.98], [-3.56, 3.41, 20.1], [-7.52, -0.63, 20.53], [-11.75, -0.48, 20.88], [-10.26, -4.34, 21.13], [-4.42, 1.59, 21.13], [-3.67, 4.94, 21.16], [-2.32, 1.29, 21.63], [-10.52, -2.78, 21.69], [-8.97, -5.02, 22.26], [-4.46, 3.38, 22.26], [-13.04, -1.08, 23.06], [-4.22, 0.79, 23.28], [-9.2, -1.25, 23.79], [-1.06, 1.24, 24.32], [-4.42, 3.83, 24.15], [-6.14, 0.7, 24.28], [-2.57, 0.28, 23.98], [-5.85, 2.82, 24.5], [-3.1, 2.9, 24.68], [-4.56, 5.29, 25.21], [-3.11, -0.3, 25.56], [-9.43, 0.0, 7.32], [-6.83, 1.48, 7.49], [-8.05, 3.84, 8.27], [-7.9, -2.4, 8.11], [-10.7, -0.07, 8.57], [-0.53, -0.34, 8.56], [-6.67, 2.9, 8.59], [-5.44, -0.73, 8.29], [-11.1, 1.54, 8.95], [-2.38, -0.54, 9.76], [-7.3, 1.32, 9.81], [-6.51, 3.37, 10.54], [-7.06, -1.19, 10.58], [-5.5, -3.44, 11.18], [-4.27, -1.02, 11.37], [-7.27, 1.82, 11.7], [-2.17, -1.35, 11.73], [-5.78, -1.88, 11.74], [-8.64, 0.74, 12.0], [-8.48, -5.54, 12.3], [-7.44, 3.33, 12.79], [-7.47, -1.93, 12.9], [-5.29, -2.04, 13.67], [-2.79, -0.82, 13.79], [-11.22, 1.52, 14.34], [-8.53, 1.75, 14.61], [-6.99, -2.12, 14.81], [-8.07, 3.8, 14.86], [-9.89, 0.65, 14.91], [-5.99, 3.49, 15.12], [-4.8, 5.92, 15.39], [-5.67, -2.79, 15.94], [-3.63, -0.91, 16.05], [-9.89, 1.17, 16.83], [-7.85, 3.05, 16.94], [-8.72, -5.65, 17.49], [-7.53, -3.23, 17.76], [-3.63, -0.39, 17.97], [-5.46, -3.54, 18.02], [-6.53, 2.38, 18.07], [-4.99, -1.49, 18.27], [-2.3, -1.26, 18.54], [-10.73, 1.09, 19.09], [-8.24, 2.3, 19.21], [-8.57, -4.29, 19.98], [-6.08, -3.07, 20.1], [-4.95, 5.85, 20.58], [-4.84, -0.51, 20.92], [-7.76, 2.11, 21.11], [-11.38, 1.6, 21.15], [-6.26, -1.55, 21.17], [-9.27, 1.23, 21.61], [-8.03, 3.65, 21.71], [-6.4, 1.44, 22.19], [-7.08, -3.08, 22.35], [-6.3, -1.02, 23.05], [-11.23, 0.83, 23.22], [-2.06, -1.11, 23.17], [-8.06, 1.24, 24.2], [-6.89, -2.6, 24.26], [-13.08, 0.56, 24.38], [-9.63, 0.38, 24.07], [-8.06, -3.84, 25.11], [-5.42, -3.36, 24.52], [-6.78, -1.19, 25.35], [-10.34, 0.51, 25.65], [-4.32, 4.61, 46.44], [-0.82, 0.22, 45.4], [-10.88, -1.17, 45.67], [-7.76, -2.05, 45.93], [-11.55, -2.92, 45.09], [-9.85, -4.21, 45.12], [-6.61, -4.38, 44.38], [-10.26, 0.16, 44.37], [-8.45, -3.82, 43.65], [-3.56, 3.41, 43.68], [-12.92, 0.06, 43.59], [-10.31, -2.11, 42.96], [-2.07, 1.14, 42.34], [-3.08, 3.53, 41.63], [-8.72, -4.29, 41.63], [-10.21, 1.15, 41.61], [-9.34, -6.18, 41.04], [-12.24, -1.05, 40.85], [-8.76, -1.06, 40.35], [-8.06, -2.98, 40.16], [-10.64, -0.63, 39.57], [-1.34, 0.17, 39.57], [-10.71, -3.2, 39.57], [-8.1, -5.34, 38.9], [-4.31, 4.36, 38.21], [-0.84, 0.28, 37.54], [-10.93, -1.06, 37.55], [-7.99, -2.09, 37.54], [-11.56, -2.94, 36.96], [-10.02, -4.29, 36.77], [-6.55, -4.3, 36.27], [-10.27, 0.26, 36.08], [-8.42, -3.87, 35.49], [-3.55, 3.41, 35.48], [-12.93, 0.04, 35.49], [-10.31, -2.1, 34.82], [-2.09, 1.12, 34.13], [-3.05, 3.52, 33.46], [-8.72, -4.3, 33.46], [-10.2, 1.15, 33.45], [-9.34, -6.18, 32.87], [-12.24, -1.05, 32.68], [-8.76, -1.06, 32.18], [-8.05, -2.98, 32.0], [-10.65, -0.65, 31.37], [-1.34, 0.18, 31.41], [-10.71, -3.2, 31.4], [-8.09, -5.33, 30.72], [-4.31, 4.4, 30.13], [-0.8, 0.31, 29.39], [-10.98, -1.02, 29.35], [-8.0, -2.15, 29.41], [-11.61, -2.9, 28.7], [-10.06, -4.32, 28.56], [-6.45, -4.15, 27.88], [-10.23, 0.26, 27.86], [-8.46, -3.75, 27.38], [-3.66, 3.48, 27.45], [-12.87, 0.27, 27.13], [-10.29, -2.16, 26.65], [-9.05, 1.37, 46.44], [-5.56, -3.02, 45.4], [-6.14, 2.07, 45.67], [-3.02, 1.19, 45.93], [-6.81, 0.32, 45.09], [-5.11, -0.97, 45.12], [-1.87, -1.14, 44.38], [-5.52, 3.4, 44.37], [-3.71, -0.58, 43.65], [-8.29, 0.17, 43.68], [-8.19, 3.3, 43.59], [-5.57, 1.13, 42.96], [-6.81, -2.1, 42.34], [-7.82, 0.29, 41.63], [-3.98, -1.04, 41.63], [-5.47, 4.39, 41.61], [-4.61, -2.94, 41.04], [-7.5, 2.19, 40.85], [-4.03, 2.18, 40.35], [-3.32, 0.26, 40.16], [-5.9, 2.61, 39.57], [-6.07, -3.07, 39.57], [-5.97, 0.04, 39.57], [-3.36, -2.1, 38.9], [-9.04, 1.12, 38.21], [-5.57, -2.96, 37.54], [-6.2, 2.18, 37.55], [-3.25, 1.15, 37.54], [-6.82, 0.3, 36.96], [-5.28, -1.05, 36.77], [-1.81, -1.06, 36.27], [-5.54, 3.5, 36.08], [-3.69, -0.63, 35.49], [-8.29, 0.17, 35.48], [-8.19, 3.28, 35.49], [-5.58, 1.14, 34.82], [-6.83, -2.12, 34.13], [-7.79, 0.28, 33.46], [-3.98, -1.06, 33.46], [-5.47, 4.39, 33.45], [-4.61, -2.94, 32.87], [-7.5, 2.19, 32.68], [-4.03, 2.18, 32.18], [-3.32, 0.26, 32.0], [-5.91, 2.59, 31.42], [-6.07, -3.07, 31.4], [-5.98, 0.03, 31.45], [-3.35, -2.1, 30.72], [-9.08, 1.13, 30.08], [-5.56, -3.0, 29.35], [-6.16, 2.15, 29.43], [-3.23, 1.11, 29.41], [-6.92, 0.29, 28.77], [-5.38, -1.1, 28.61], [-1.66, -0.94, 27.98], [-5.5, 3.53, 28.04], [-3.66, -0.68, 27.55], [-8.32, 0.16, 27.43], [-8.07, 3.37, 27.29], [-5.44, 1.12, 26.75]], "relaxed_positions_A": [[-2.48, 0.0, 7.32], [-9.35, -5.0, 7.49], [-10.57, -2.64, 8.27], [-5.38, 4.08, 8.11], [-3.75, -0.07, 8.57], [-7.48, -0.34, 8.56], [-9.19, -3.58, 8.59], [-12.39, -0.73, 8.29], [-4.15, 1.54, 8.95], [-9.34, -0.54, 9.76], [-9.82, -5.16, 9.81], [-9.03, -3.11, 10.54], [-4.53, 5.29, 10.58], [-2.98, 3.04, 11.18], [-11.22, -1.02, 11.37], [-9.79, -4.66, 11.7], [-9.12, -1.35, 11.73], [-3.26, 4.6, 11.74], [-1.68, 0.74, 12.0], [-5.96, 0.94, 12.3], [-9.96, -3.15, 12.79], [-4.95, 4.55, 12.9], [-12.24, -2.04, 13.67], [-9.75, -0.82, 13.79], [-4.27, 1.52, 14.34], [-1.58, 1.75, 14.61], [-4.47, 4.36, 14.81], [-10.59, -2.68, 14.86], [-2.94, 0.65, 14.91], [-8.51, -2.99, 15.12], [-7.32, -0.57, 15.39], [-3.15, 3.69, 15.94], [-10.58, -0.91, 16.05], [-2.94, 1.17, 16.83], [-10.37, -3.43, 16.94], [-6.2, 0.83, 17.49], [-5.01, 3.25, 17.76], [-10.58, -0.39, 17.97], [-2.93, 2.94, 18.02], [-9.05, -4.1, 18.07], [-11.95, -1.49, 18.27], [-9.26, -1.26, 18.54], [-3.77, 1.09, 19.09], [-10.76, -4.18, 19.21], [-6.05, 2.19, 19.98], [-3.56, 3.41, 20.1], [-7.55, -0.61, 20.52], [-11.78, -0.47, 20.86], [-10.26, -4.33, 21.14], [-4.41, 1.57, 21.16], [-3.69, 4.94, 21.17], [-2.32, 1.31, 21.68], [-10.51, -2.75, 21.67], [-8.98, -4.99, 22.23], [-4.48, 3.37, 22.24], [-13.06, -1.1, 23.05], [-4.25, 0.76, 23.24], [-9.18, -1.18, 23.76], [-0.99, 1.2, 24.32], [-4.38, 3.79, 24.15], [-6.11, 0.68, 24.31], [-2.55, 0.33, 23.96], [-5.82, 2.82, 24.49], [-3.05, 2.8, 24.59], [-4.46, 5.22, 25.23], [-3.11, -0.24, 25.53], [-9.43, 0.0, 7.32], [-6.83, 1.48, 7.49], [-8.05, 3.84, 8.27], [-7.9, -2.4, 8.11], [-10.7, -0.07, 8.57], [-0.53, -0.34, 8.56], [-6.67, 2.9, 8.59], [-5.44, -0.73, 8.29], [-11.1, 1.54, 8.95], [-2.38, -0.54, 9.76], [-7.3, 1.32, 9.81], [-6.51, 3.37, 10.54], [-7.06, -1.19, 10.58], [-5.5, -3.44, 11.18], [-4.27, -1.02, 11.37], [-7.27, 1.82, 11.7], [-2.17, -1.35, 11.73], [-5.78, -1.88, 11.74], [-8.64, 0.74, 12.0], [-8.48, -5.54, 12.3], [-7.44, 3.33, 12.79], [-7.47, -1.93, 12.9], [-5.29, -2.04, 13.67], [-2.79, -0.82, 13.79], [-11.22, 1.52, 14.34], [-8.53, 1.75, 14.61], [-6.99, -2.12, 14.81], [-8.07, 3.8, 14.86], [-9.89, 0.65, 14.91], [-5.99, 3.49, 15.12], [-4.8, 5.92, 15.39], [-5.67, -2.79, 15.94], [-3.63, -0.91, 16.05], [-9.89, 1.17, 16.83], [-7.85, 3.05, 16.94], [-8.72, -5.65, 17.49], [-7.53, -3.23, 17.76], [-3.63, -0.39, 17.97], [-5.46, -3.54, 18.02], [-6.53, 2.38, 18.07], [-4.99, -1.49, 18.27], [-2.3, -1.26, 18.54], [-10.73, 1.09, 19.09], [-8.24, 2.3, 19.21], [-8.57, -4.29, 19.98], [-6.08, -3.07, 20.1], [-4.99, 5.85, 20.59], [-4.88, -0.51, 20.9], [-7.76, 2.12, 21.12], [-11.38, 1.59, 21.17], [-6.3, -1.54, 21.17], [-9.28, 1.26, 21.69], [-8.02, 3.67, 21.68], [-6.43, 1.47, 22.19], [-7.12, -3.08, 22.32], [-6.32, -1.02, 23.03], [-11.27, 0.82, 23.19], [-2.05, -1.08, 23.19], [-8.01, 1.23, 24.24], [-6.88, -2.63, 24.24], [-13.02, 0.53, 24.45], [-9.61, 0.45, 24.02], [-8.04, -3.84, 25.1], [-5.42, -3.45, 24.4], [-6.67, -1.25, 25.35], [-10.37, 0.52, 25.59], [-4.33, 4.63, 46.41], [-0.83, 0.25, 45.37], [-10.89, -1.15, 45.65], [-7.77, -2.02, 45.9], [-11.56, -2.89, 45.06], [-9.86, -4.18, 45.1], [-6.62, -4.35, 44.35], [-10.27, 0.19, 44.34], [-8.46, -3.79, 43.63], [-3.57, 3.44, 43.65], [-12.94, 0.09, 43.57], [-10.32, -2.09, 42.93], [-2.08, 1.17, 42.32], [-3.09, 3.56, 41.6], [-8.73, -4.26, 41.61], [-10.22, 1.17, 41.59], [-9.35, -6.15, 41.01], [-12.25, -1.03, 40.83], [-8.77, -1.03, 40.32], [-8.07, -2.96, 40.14], [-10.65, -0.61, 39.55], [-1.35, 0.19, 39.54], [-10.72, -3.17, 39.55], [-8.11, -5.32, 38.88], [-4.32, 4.39, 38.19], [-0.85, 0.31, 37.52], [-10.95, -1.03, 37.52], [-8.0, -2.07, 37.51], [-11.57, -2.91, 36.93], [-10.03, -4.27, 36.74], [-6.56, -4.27, 36.24], [-10.28, 0.28, 36.05], [-8.43, -3.85, 35.46], [-3.56, 3.43, 35.46], [-12.94, 0.07, 35.46], [-10.32, -2.08, 34.79], [-2.1, 1.15, 34.1], [-3.06, 3.55, 33.43], [-8.73, -4.27, 33.44], [-10.21, 1.17, 33.43], [-9.35, -6.15, 32.85], [-12.25, -1.03, 32.66], [-8.77, -1.03, 32.16], [-8.06, -2.95, 31.98], [-10.65, -0.62, 31.34], [-1.35, 0.21, 31.39], [-10.71, -3.17, 31.36], [-8.09, -5.3, 30.69], [-4.31, 4.43, 30.11], [-0.82, 0.34, 29.39], [-10.97, -0.99, 29.3], [-8.02, -2.1, 29.38], [-11.62, -2.87, 28.66], [-10.07, -4.29, 28.54], [-6.46, -4.14, 27.87], [-10.22, 0.29, 27.82], [-8.47, -3.72, 27.39], [-3.66, 3.52, 27.4], [-12.87, 0.29, 27.11], [-10.26, -2.14, 26.6], [-9.06, 1.39, 46.41], [-5.57, -3.0, 45.37], [-6.15, 2.09, 45.65], [-3.03, 1.22, 45.9], [-6.82, 0.35, 45.06], [-5.12, -0.94, 45.1], [-1.88, -1.11, 44.35], [-5.53, 3.43, 44.34], [-3.72, -0.55, 43.63], [-8.31, 0.2, 43.65], [-8.2, 3.33, 43.57], [-5.58, 1.15, 42.93], [-6.82, -2.08, 42.32], [-7.83, 0.32, 41.6], [-3.99, -1.02, 41.61], [-5.48, 4.41, 41.59], [-4.62, -2.91, 41.01], [-7.51, 2.21, 40.83], [-4.04, 2.21, 40.32], [-3.33, 0.28, 40.14], [-5.91, 2.63, 39.55], [-6.08, -3.05, 39.54], [-5.98, 0.07, 39.55], [-3.37, -2.08, 38.88], [-9.05, 1.15, 38.19], [-5.58, -2.93, 37.52], [-6.21, 2.21, 37.52], [-3.26, 1.17, 37.51], [-6.83, 0.33, 36.93], [-5.29, -1.03, 36.74], [-1.82, -1.03, 36.24], [-5.55, 3.52, 36.05], [-3.7, -0.61, 35.46], [-8.3, 0.19, 35.46], [-8.2, 3.31, 35.46], [-5.59, 1.16, 34.79], [-6.84, -2.1, 34.1], [-7.8, 0.31, 33.43], [-3.99, -1.03, 33.44], [-5.48, 4.41, 33.43], [-4.62, -2.91, 32.85], [-7.51, 2.21, 32.66], [-4.04, 2.21, 32.16], [-3.34, 0.29, 31.98], [-5.92, 2.62, 31.4], [-6.08, -3.04, 31.37], [-5.98, 0.06, 31.41], [-3.35, -2.06, 30.68], [-9.08, 1.17, 30.05], [-5.57, -2.97, 29.33], [-6.17, 2.18, 29.39], [-3.25, 1.16, 29.38], [-6.92, 0.32, 28.74], [-5.39, -1.08, 28.57], [-1.67, -0.92, 27.98], [-5.51, 3.56, 28.02], [-3.67, -0.66, 27.53], [-8.31, 0.19, 27.38], [-8.06, 3.4, 27.2], [-5.41, 1.15, 26.73]], "largest_force_eV_per_A": 0.063}, "notes_on_the_results": {"warnings": ["The joined cell has rearranged, moving an atom of O in ZrMo₂O₈ by 1.5 Å, and another search could end elsewhere.", "The crystals have begun to react or mix, and the values include that. These atoms have lost at least half of their shortest bonds to their own crystal, and are bonded to the other: 2 O of ZrMo₂O₈ (from Zr to Zr)."]}, "run_times": ["structure search with the learned potential PET-MAD and D3 (252 atoms): 1,286 s on 16 vCPUs (AMD EPYC).", "r²SCAN+rVV10 potentials and edges of a bulk crystal in our DFT code, 2 runs (12 to 22 atoms): 5 to 9 s each on 16 vCPUs (AMD EPYC).", "HSE06 band edges of a bulk crystal in our DFT code (22 atoms): 20 s on 60 vCPUs (AMD EPYC).", "HSE06 band edges of a bulk crystal in our DFT code (12 atoms): 12 s on 16 vCPUs (AMD EPYC).", "r²SCAN+rVV10 relaxation of a slab in our DFT code, 3 runs (120 to 252 atoms): 54 to 608 s each on 16 vCPUs (AMD EPYC).", "r²SCAN+rVV10 single point of a slab in our DFT code, 3 runs (120 to 252 atoms): 59 to 283 s each on 16 vCPUs (AMD EPYC, Intel Xeon)."]}